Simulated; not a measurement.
{"formula": "NaLa3SiS7", "space_group": "P6_3", "property": "effective masses", "method": {"name": "r²SCAN without spin–orbit coupling or phonons, as the bare bands' conductivity masses, averaged over each edge's carriers at 300 K", "program": "The DFT code and BoltzTraP2 26.3.1", "known_error": "In our tests against HSE06 with spin–orbit coupling, r²SCAN's mean masses were 8% off for the electrons of 12 semiconductors and 13% off for the holes of nine, which were mostly too light."}, "notes": ["A carrier's mass is the harmonic mean over directions.", "The distance to the next band is the least at one k-point, among the states within 0.1 eV of the edge.", "The remaining notes are on the crystal's structure and ground state.", "The gap in r²SCAN is typically 20 to 30% too narrow, by our tests."], "values": {"electron_mass_mₑ": 1.2, "electron_masses_by_direction_mₑ": {"in the ab plane": 2.1, "along c": 0.67}, "electron_density_of_states_mass_mₑ": 2.0, "effective_density_of_conduction_states_at_300_K_per_cm3": 7.2e+19, "conduction_bottom_at": "K", "distance_to_the_next_conduction_band_eV": 0.4, "hole_mass_mₑ": 1.5, "hole_masses_by_direction_mₑ": {"in the ab plane": 2.5, "along c": 0.84}, "hole_density_of_states_mass_mₑ": 1.7, "effective_density_of_valence_states_at_300_K_per_cm3": 5.4e+19, "valence_top_at": "Γ", "distance_to_the_next_valence_band_eV": 0.0}, "structure": {"cell": {"a": 10.471, "c": 5.823}, "sites": [["Na", "2a", 0, 0, 0], ["La", "6c", 0.1217, 0.3603, 0.2373], ["Si", "2b", "1/3", "2/3", 0.6496], ["S", "2b", "1/3", "2/3", 0.0107], ["S", "6c", 0.0838, 0.2538, 0.751], ["S", "6c", 0.1191, 0.5943, 0.5089]], "relaxed_in": "r²SCAN", "starting_structure": "a guess, made by putting other elements into another crystal's structure, and relaxing or resizing it with learned potentials"}, "ground_state": {"method": "r²SCAN", "program": "dft", "energy_above_hull_meV_per_atom": 0, "magnetic_order": "none"}, "run_times": {"this_property": ["r²SCAN single point with band energies, 6 runs (24 atoms, 36 k-points): from 14 s (bands at 16 k-points) to 86 s (bands at 320 k-points) on 16 vCPUs, summing to 4.0 min.", "BoltzTraP2, band interpolation and Boltzmann transport (24 atoms, 7 bands, 254 irreducible k-points): 9 s on 4 vCPUs (Intel Xeon).", "Together these used 64 vCPU-minutes."]}}